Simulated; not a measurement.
{"reaction": "[La(CF3)3]2 → 2 La(CF3)3", "what": "Splitting the dimer of tris(trifluoromethyl)lanthanum, in the gas", "ligands": {"CF3": "trifluoromethyl"}, "about": "Each species is calculated as one uncharged molecule in vacuum, in its lowest form found, whatever its form in a real solid, liquid or vapour. Molecules are chosen to fill series, and some have never been made.", "series": ["Splitting the dimer of M(CF3)3, in the gas", "Splitting the dimer of LaZ3, in the gas"], "method": {"program": "The DFT code, in Gaussian basis sets, with all electrons and scalar relativity (X2C).", "structures": "Shapes, conformers and spins were searched with the learned potential OrbMol-v2. The lowest few of each spin were then relaxed in PBE0-D3(BJ), which also gave the harmonic vibrations. That used x2c-TZVPPall on C and H, and the energies' basis on other atoms."}, "no_result": "No intact minimum of La(CF3)3 was found: in PBE0-D3(BJ) it rearranged as it relaxed, with 1 C–F bond broken.", "run_times": ["search over shapes, conformers and spins, with the learned potential OrbMol-v2, 2 runs (13 to 26 atoms): 41 to 284 s each on 4 vCPUs (AMD EPYC).", "PBE0-D3(BJ) relaxations and vibrations, in the DFT code (26 atoms): 2,099 s on 16 vCPUs (AMD EPYC).", "single points in four functionals, with PBE0's charges and bond orders, in the DFT code (26 atoms): 540 s on 16 vCPUs (AMD EPYC).", "PBE0-D3(BJ) relaxations and vibrations, in the DFT code (13 atoms): 240 s on 8 vCPUs (AMD EPYC)."]}